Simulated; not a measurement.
{"material": "Im-3m Mo(110) on Fm-3m Ba₂MgWO₆(110)", "family": "metals on semiconductors and insulators", "design": {"substrate": "Ba2MgWO6", "film": "Mo", "fit": 1}, "method": "One abrupt interface between two stoichiometric slabs in vacuum, at 0 K, with the film strained to the substrate. Indices are on the axes of each space group's standard setting. Each crystal was relaxed beforehand in r²SCAN+rVV10 in VASP. The learned potential PET-MAD ranked its faces and endings, and with D3 chose the arrangement, and but for magnetic metals and some other magnets set the film's thinning and inner displacements and each slab's far face, which DFT holds as they are. r²SCAN+rVV10 in our DFT code (PAW, 480 eV, dipole correction) relaxed up to 6 Å on each side of the interface, and the same atoms of each slab alone, for up to three pairs of endings. The values are those of the pair with the highest work of separation less the cost of its two cuts, which is the potential's less what the bare slabs gain in DFT. Band edges are those of the unstrained bulk crystals in HSE06, plus any spin–orbit shift from r²SCAN in VASP, lined up by the atoms' potentials in each slab's middle, and followed to the interface along any field there.", "check_against_measurements": {"summary": "The barriers were compared with published measurements on 249 pairs, whatever face was measured and with a pair's two barriers related by its measured gap, and were 0.45 eV off for electrons and 0.53 for holes (root mean square), with the largest misses on wide gaps. Their differences between two substrates under one metal beat predicting none, though for electrons only narrowly without the gaps of over 5 eV, but those between two metals on one substrate didn't: they were 0.44 eV off against 0.38, though 70% of those measured at 0.2 eV or more had the right sign. The works were compared with those of 62 pairs, mostly from liquid drops on ceramics or glass and then raised by 28% (the median by which the solid metals' calculated surface energies exceed their liquids' measured surface tensions), and were 0.76 J/m² too high on average, most of all on nitrides, SiC and diamond, and their differences were worse than predicting none (1.04 against 0.54 J/m²). The dipole is unchecked. Where two metals' barriers were calculated to differ by 0.65 eV or more, the measured difference was typically a third of that, so a ranking of metals is the calculation's, and may not hold in real contacts. The 25 electron barriers that were calculated at 0.6 eV or less, with 1.5 eV or more for holes, were 0.5 eV too low on average. About a fifth of the library was added after this comparison: most of its magnets, ordered alloys and semimetals, every crystal of over 24 atoms, and those with Pr, Nd or a noble gas. Eleven electron barriers with those metals, seven of them Cr's, were then 0.77 eV off, or 0.43 without Cr on BN, which was 2.2 eV too low. Three more were stopped unfinished.", "properties": {"electron barrier": {"bar": "missed, with an error in a change of substrate of 0.63 eV, against a bar of 0.40 and 1.31 for predicting no change", "least_change_taken_as_resolved": "0.65 eV"}, "hole barrier": {"bar": "missed, with an error in a change of substrate of 0.80 eV, against a bar of 0.40 and 1.71 for predicting no change", "least_change_taken_as_resolved": "0.8 eV"}}, "failed": {"a barrier's change between two metals on one substrate": "an error of 0.44 eV, against a bar of 0.40 and 0.38 for predicting no change", "work of separation": "an error in a change of 1.04 J/m², against a bar of 0.45 and 0.54 for predicting no change"}}, "warnings": ["Nothing tests how far the two crystals would react in time, or whether this interface could be grown. Other faces, endings or oxygen contents can give very different values."], "caution": "Some of these results are doubtful; see the notes after them.", "substrate": {"formula": "Ba2MgWO6", "space_group": "Fm-3m", "lattice_lengths_A": [8.076, 8.076, 8.076], "face": "(110)", "cells_in_the_ending": 1, "outer_planes_before_relaxing": "O₂, Ba₂MgWO₂ at 1.4 Å, O₄ at 2.8 Å (the cut goes through a plane of O₄, and leaves it partly filled, with O₂)", "on_the_relaxed_bare_face": "each element's outermost atom lies at a depth of 0.0 Å for O, 1.1 Å for W, 1.3 Å for Ba and 1.6 Å for Mg", "hse06_gap_eV": 4.29, "r2scan_rvv10_gap_without_spin_orbit_coupling_eV": 3.31, "spin_orbit_coupling_included": true, "bare_ionisation_energy_eV": 7.06, "bare_electron_affinity_eV": 2.77}, "film": {"formula": "Mo", "space_group": "Im-3m", "lattice_lengths_A": [3.149, 3.149, 3.149], "face": "(110)", "cells_in_the_ending": 1, "outer_planes_before_relaxing": "Mo, Mo at 2.2 Å", "note": "The lattice lengths are the unstrained crystal's, and the bare levels the strained film's.", "bare_work_function_eV": 4.46}, "fit": "6 cells of Mo(110) on 1 of Ba₂MgWO₆(110), with [1-1-1] along [1-10], in 46.1 Å² and 106 atoms; the film is strained by +4.7% and +4.7% in the plane and −3.9% along its normal", "values": {"electron_barrier_eV": 0.26, "hole_barrier_eV": 4.03, "work_of_separation_J_per_m2": 1.65, "shortest_distance_across_A": 2.17, "interface_dipole_eV": 1.44}, "standard_errors": {"electron_barrier_eV": 0.2, "hole_barrier_eV": 0.2, "interface_dipole_eV": 0.2}, "definitions": {"electron_barrier_eV": "The substrate's conduction edge less the Fermi level.", "hole_barrier_eV": "The Fermi level less the substrate's valence edge.", "work_of_separation_J_per_m2": "The energy to part the interface into two relaxed slabs, with the film still strained.", "shortest_distance_across_A": "The shortest distance between an atom of the substrate and one of the film.", "interface_dipole_eV": "How far joining raises the film's levels against the substrate's, from where a common vacuum level puts them.", "standard_errors": "Rough allowances for tied endings, a field in a slab, charge in r²SCAN's bands or a semimetal's gap on the k-mesh. They aren't statistical, and leave out the method's own error."}, "search": ["the learned potential PET-MAD, with D3's dispersion, relaxed 32 placings, and has a work of separation of 1.69 J/m² for this one", "Ba₂MgWO₆ ends, before relaxing and in one cell of its face, in O₂, Ba₂MgWO₂ at 1.4 Å, O₄ at 2.8 Å (the cut goes through a plane of O₄, and leaves it partly filled, with O₂)"], "other_endings": [], "bonding": "shortest distance across 2.17 Å (Mo–O, the film's atom first); contacts within 1.17 times their covalent radii and 0.7 Å of both atoms' shortest: Mo–O 8.7 per nm² at 2.17–2.19 Å, Mo–Ba 8.7 per nm² at 3.39–3.78 Å, Mo–Mg 4.3 per nm² at 3.41–3.43 Å", "structure": {"cell_A": [[5.71, 0.0, 0.0], [0.0, 8.076, 0.0], [0.0, 0.0, 46.08]], "symbols": "O O Ba Ba Mg W O O O O O O Ba Ba Mg W O O O O O O Ba Ba Mg W O O O O O O Ba Ba Mg W O O O O O O Ba Ba Mg W O O O O O O Ba Ba Mg W O O O O O O Ba Ba Mg W O O O O Mo Mo Mo Mo Mo Mo Mo Mo Mo Mo Mo Mo Mo Mo Mo Mo Mo Mo Mo Mo Mo Mo Mo Mo Mo Mo Mo Mo Mo Mo Mo Mo Mo Mo Mo Mo", "substrate_atoms": 70, "positions_from_the_learned_potential_A": [[4.3, 4.04, 7.09], [1.41, 4.04, 7.09], [2.86, 2.2, 8.38], [2.86, 5.88, 8.38], [5.71, 0.0, 8.67], [5.71, 4.04, 8.19], [5.71, 6.05, 8.34], [5.71, 2.03, 8.34], [1.37, 4.04, 9.75], [4.34, 4.04, 9.75], [1.54, 8.07, 9.82], [4.17, 8.07, 9.82], [0.0, 5.98, 11.19], [0.0, 2.1, 11.19], [2.85, 4.04, 11.2], [2.86, 0.0, 11.25], [2.85, 1.92, 11.23], [2.85, 6.16, 11.23], [4.22, 0.0, 12.58], [1.49, 0.0, 12.58], [4.35, 4.04, 12.71], [1.36, 4.04, 12.71], [2.86, 2.02, 14.07], [2.86, 6.06, 14.07], [0.0, 0.0, 14.07], [0.0, 4.04, 14.07], [0.0, 5.97, 14.07], [0.0, 2.11, 14.07], [1.36, 4.04, 15.44], [4.35, 4.04, 15.44], [1.49, 0.0, 15.57], [4.22, 0.0, 15.57], [0.0, 6.06, 16.93], [0.0, 2.02, 16.93], [2.86, 4.04, 16.93], [2.86, 0.0, 16.93], [2.86, 1.93, 16.93], [2.86, 6.15, 16.93], [4.22, 0.0, 18.3], [1.49, 0.0, 18.3], [4.35, 4.04, 18.42], [1.36, 4.04, 18.42], [2.86, 2.02, 19.79], [2.86, 6.06, 19.79], [0.0, 0.0, 19.79], [0.0, 4.04, 19.79], [0.0, 5.97, 19.79], [0.0, 2.11, 19.79], [1.36, 4.04, 21.15], [4.35, 4.04, 21.15], [1.48, 0.0, 21.34], [4.23, 8.07, 21.35], [0.0, 6.05, 22.63], [0.0, 2.02, 22.63], [2.86, 4.05, 22.6], [2.86, 8.07, 22.67], [2.86, 1.93, 22.68], [2.84, 6.15, 22.67], [4.19, 8.05, 24.1], [1.5, 8.07, 24.09], [4.34, 4.08, 24.12], [1.37, 4.05, 24.14], [2.85, 2.07, 25.39], [2.84, 6.02, 25.42], [0.0, 0.0, 25.51], [5.7, 4.03, 25.49], [0.04, 5.97, 25.58], [5.67, 2.1, 25.46], [1.41, 3.97, 26.86], [4.24, 4.02, 26.81], [3.75, 2.54, 38.99], [4.7, 1.19, 36.99], [3.75, 2.54, 34.82], [4.7, 1.2, 32.7], [3.74, 2.55, 30.52], [4.71, 1.12, 28.49], [4.7, 5.23, 38.99], [5.65, 3.88, 36.99], [4.7, 5.23, 34.82], [5.66, 3.88, 32.67], [4.72, 5.22, 30.52], [5.64, 3.87, 28.47], [5.65, 7.92, 38.99], [0.89, 6.58, 36.99], [5.65, 7.92, 34.82], [0.89, 6.57, 32.7], [5.65, 7.93, 30.54], [0.89, 6.71, 28.43], [0.89, 2.54, 38.99], [1.85, 1.19, 36.99], [0.89, 2.54, 34.82], [1.84, 1.2, 32.71], [0.9, 2.54, 30.53], [1.85, 1.03, 28.54], [1.84, 5.23, 38.99], [2.8, 3.88, 36.99], [1.84, 5.23, 34.82], [2.8, 3.89, 32.68], [1.85, 5.22, 30.5], [2.83, 3.92, 28.41], [2.8, 7.92, 38.99], [3.75, 6.58, 36.99], [2.79, 7.92, 34.82], [3.75, 6.56, 32.71], [2.8, 7.91, 30.55], [3.77, 6.68, 28.58]], "relaxed_positions_A": [[4.3, 4.04, 7.09], [1.41, 4.04, 7.09], [2.86, 2.2, 8.38], [2.86, 5.88, 8.38], [5.71, 0.0, 8.67], [5.71, 4.04, 8.19], [5.71, 6.05, 8.34], [5.71, 2.03, 8.34], [1.37, 4.04, 9.75], [4.34, 4.04, 9.75], [1.54, 8.07, 9.82], [4.17, 8.07, 9.82], [0.0, 5.98, 11.19], [0.0, 2.1, 11.19], [2.85, 4.04, 11.2], [2.86, 0.0, 11.25], [2.85, 1.92, 11.23], [2.85, 6.16, 11.23], [4.22, 0.0, 12.58], [1.49, 0.0, 12.58], [4.35, 4.04, 12.71], [1.36, 4.04, 12.71], [2.86, 2.02, 14.07], [2.86, 6.06, 14.07], [0.0, 0.0, 14.07], [0.0, 4.04, 14.07], [0.0, 5.97, 14.07], [0.0, 2.11, 14.07], [1.36, 4.04, 15.44], [4.35, 4.04, 15.44], [1.49, 0.0, 15.57], [4.22, 0.0, 15.57], [0.0, 6.06, 16.93], [0.0, 2.02, 16.93], [2.86, 4.04, 16.93], [2.86, 0.0, 16.93], [2.86, 1.93, 16.93], [2.86, 6.15, 16.93], [4.22, 0.0, 18.3], [1.49, 0.0, 18.3], [4.35, 4.04, 18.42], [1.36, 4.04, 18.42], [2.86, 2.02, 19.79], [2.86, 6.06, 19.79], [0.0, 0.0, 19.79], [0.0, 4.04, 19.79], [0.0, 5.97, 19.79], [0.0, 2.11, 19.79], [1.36, 4.04, 21.15], [4.35, 4.04, 21.15], [1.48, -0.0, 21.3], [4.22, 8.07, 21.3], [-0.0, 6.05, 22.65], [-0.0, 2.01, 22.64], [2.85, 4.03, 22.62], [2.85, 8.07, 22.65], [2.86, 1.92, 22.64], [2.84, 6.14, 22.63], [4.19, 8.06, 24.05], [1.51, 8.07, 24.05], [4.32, 4.06, 24.11], [1.38, 4.02, 24.12], [2.84, 2.05, 25.44], [2.85, 6.0, 25.45], [-0.01, -0.01, 25.5], [5.7, 4.02, 25.46], [0.02, 5.96, 25.44], [5.67, 2.09, 25.4], [1.36, 4.0, 26.86], [4.3, 4.01, 26.84], [3.78, 2.59, 39.04], [4.73, 1.24, 37.04], [3.77, 2.59, 34.86], [4.71, 1.25, 32.75], [3.79, 2.61, 30.58], [4.76, 1.15, 28.56], [4.73, 5.28, 39.04], [5.68, 3.93, 37.04], [4.73, 5.28, 34.86], [5.68, 3.93, 32.72], [4.73, 5.26, 30.58], [5.68, 3.92, 28.51], [5.68, 7.97, 39.04], [0.92, 6.62, 37.04], [5.68, 7.97, 34.86], [0.93, 6.62, 32.75], [5.68, 7.98, 30.61], [0.87, 6.75, 28.55], [0.92, 2.59, 39.04], [1.87, 1.24, 37.04], [0.92, 2.59, 34.86], [1.86, 1.25, 32.75], [0.93, 2.61, 30.59], [1.89, 1.12, 28.61], [1.87, 5.28, 39.04], [2.83, 3.93, 37.04], [1.87, 5.28, 34.86], [2.82, 3.94, 32.72], [1.85, 5.26, 30.57], [2.83, 3.96, 28.47], [2.82, 7.97, 39.04], [3.78, 6.62, 37.04], [2.82, 7.97, 34.86], [3.78, 6.62, 32.75], [2.82, 7.97, 30.62], [3.76, 6.76, 28.63]], "largest_force_eV_per_A": 0.037}, "notes_on_the_results": {"known_limit": "Against measurements of liquid metals on crystals with a gap, this method's works of separation did worse than predicting no change. They are those of ideal, clean faces, and can be many times the measured ones, above all on diamond, SiC and nitrides. Our DFT code often warns that a k-mesh, which is shifted off Γ, lacks the crystal's symmetry. For 107 bulk crystals with that warning, the HSE06 gaps were within 0.1 eV of VASP's. Its effect on the slabs is untested. ", "warnings": ["Ba₂MgWO₆'s bare levels, and so the dipole, are those of its partly filled plane, and may be far from a real surface's. So may the line-up, where the crystals hardly bond.", "The Fermi level has reached r²SCAN's own conduction band, whose carriers hold it back, so the barriers are less sure. The edges are read just behind the relaxed atoms."]}, "run_times": ["structure search with the learned potential PET-MAD and D3 (106 atoms): 196 s on 16 vCPUs (AMD EPYC).", "r²SCAN+rVV10 potentials and edges of a bulk crystal in our DFT code (10 atoms): 14 s on 16 vCPUs (AMD EPYC).", "HSE06 band edges of a bulk crystal in our DFT code (10 atoms): 14 s on 16 vCPUs (AMD EPYC).", "r²SCAN+rVV10 relaxation of a slab in our DFT code, 3 runs (36 to 106 atoms): 27 to 270 s each on 16 vCPUs (AMD EPYC).", "r²SCAN+rVV10 single point of a slab in our DFT code, 3 runs (36 to 106 atoms): 32 to 210 s each on 16 vCPUs (AMD EPYC)."]}